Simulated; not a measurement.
{"series": "Pairs of F on a site of C with a defect between the sites in 4H-SiC, at the charge +1", "what_changes": "the partner", "about": "These values are gathered from the members' own records, and the series may have further members that aren't given here. A pair of members is compared in the methods that have both. The methods disagree on it if two put it in opposite orders, each by more than any stated margin, and it's otherwise too close to tell if one is within that margin. Signs are counted likewise. A percentage is null where the mean size is within the margin. Agreement between methods doesn't show that they're right.", "quantities": [{"quantity": "the relaxation volume with the Fermi level tied to the conduction band's edge, in Å³", "methods_and_checks": ["Plane-wave PAW DFT, from supercells' stresses, with each method on its own lattice. Against measurements, and as a share of their mean size, HSE06 missed the volumes of 12 dopants in Si, Ge, GaAs and diamond by 20% on average, the pressure shifts of 16 levels in Si, Ge, GaAs and InP by 19%, and the traceless dipoles of 6 defects in Si and diamond by 26%, with every clear sign right. Most of those levels' shifts are largely the band's own. No other host was checked, and so no oxide or nitride."], "members": [{"member": "an interstitial F", "HSE06": 11.3, "DD-r²SCAN": 11.3, "r²SCAN": 11.6}, {"member": "an interstitial O", "HSE06": 9.9, "DD-r²SCAN": 9.9, "r²SCAN": 10.1}], "agreement": {"margin": 0.7, "all methods": {"on_each_member's_sign": {"agree": 2, "disagree": 0}, "on_each_pair's_order": {"agree": 1, "disagree": 0}}, "DD-r²SCAN against HSE06": {"on_each_member's_sign": {"agree": 2, "disagree": 0}, "on_each_pair's_order": {"agree": 1, "disagree": 0}, "mean_difference": 0.0, "mean_absolute_difference_as_percent_of_the_mean_size": 0.0, "mean_absolute_difference_in_changes_between_members_as_percent_of_their_mean_size": 0.0}, "r²SCAN against HSE06": {"on_each_member's_sign": {"agree": 2, "disagree": 0}, "on_each_pair's_order": {"agree": 1, "disagree": 0}, "mean_difference": 0.25, "mean_absolute_difference_as_percent_of_the_mean_size": 2.4, "mean_absolute_difference_in_changes_between_members_as_percent_of_their_mean_size": 7.1}}}]}